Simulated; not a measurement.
{"film": "amorphous Ga–Zn oxide (Ga:Zn = 1:1)", "defect": "one added O", "series": "Added O atoms in amorphous Ga–Zn oxide (Ga:Zn = 1:1), from site to site", "method": "Plane-wave PAW DFT in our DFT code, at the one k-point (¼, ¼, ¼) and at the film's own fixed lattice. r²SCAN found the structures, with the middle of a smooth cutoff at 330 eV in the searches and then at 540 eV. HSE06, DD-PBE0 and HISS are single points at those structures, at 510 eV. DD-PBE0 has 1/ε∞ = 0.306 of exact exchange, by the film's calculated ε∞, and HISS is a double range-separated hybrid. An even number of electrons was relaxed without spin, and then tested for a lower magnetic state in r²SCAN, but in the hybrids only at a peroxide's saddles with a narrow gap. \"HSE06, relaxed\" is no single point, but has each structure converged again in HSE06. At each charge DFT relaxed starting structures about the site. Where a first round of those gave a form of the wanted sort, with an even number of electrons, a learned potential proposed more. The lowest form of that sort was taken, which needn't be the lowest in the cell. Where hops were searched, it then settled, step by step, into any lower minimum that it reaches with its charge kept, either over less than 0.2 eV or, if that minimum is no hop away, by a way no higher than its lowest hop. The film wasn't annealed about it. At −2 the added O is an oxide ion like the rest, and is taken to be the one that is left over when all O are matched to the perfect film's sites by the least movement. At 0 two O are bonded, as a peroxide. The first starts lay within about 3.5 Å of the chosen O, and were followed wherever they relaxed to. The charge −1, which has one hole within 4.2 Å of the added O, was searched from their forms. A single hole counts as trapped if two atoms have at least 0.45 of its spin in r²SCAN, by Hirshfeld's moments. r²SCAN tends to spread a hole, and to distort the film too little about it. It may find none where a hybrid would, and the hybrids' single points may bind one too weakly. That, or a missed form, would make the correlation energy U too low. So a hole was also relaxed in HSE06 directly, with the metals pushed back from one O near the defect, and the spin set there. It began from r²SCAN's lowest minimum, or from the form with no hole, and r²SCAN's starts may include its result. In \"HSE06, relaxed\", levels and comparisons between sites take the lower of the two forms, unless that hole went over 4.2 Å away. Where it's over 0.1 eV the lower, those comparisons leave out the other methods' values that involve this charge, as a film's means always do. They leave out those values in every method where HSE06's hole didn't stay at the defect, and r²SCAN's lies over 0.2 eV above one that spread or went elsewhere. A hop moves the defect by over 1.5 Å, or changes which anions are bonded to each other. It keeps its charge all the way, and in r²SCAN has a barrier back of at least 0.15 eV. Ways on which the charge leaves for a band weren't aimed at, and don't count. An oxide ion often moves by pushing on the next, so any O within 3 Å of it may make that move. But where the spare's own place moves no more than 1.5 Å, it's called a rearrangement, and isn't ranked among the ion's hops. A peroxide's paths were searched without spin, so a lower one on which its two holes part would be missed. A hop's barrier is r²SCAN's highest saddle over the start, with no zero-point energy or correction for images. Where it has several, those within 0.1 eV of that one were tested too, and some lower ones, as where its prefactor is large. So was every saddle at which a peroxide's bond is over 1.6 Å long, or shared with a third O, as the hybrids raise those. Its rate adds the waiting time over any of them that lengthens the wait by a quarter or more in some method. An untested one may still be the slowest. A rate is along that one way, and counts no time in any minimum but the start. A hop's end may fall further. A single hop may be undone, so these aren't the activation energies of diffusion. Climbing-image nudged elastic bands (NEBs) ran towards the likeliest neighbouring minima. A saddle was sought at each hump, and any that converged was relaxed down both sides, until saddles, or NEBs with no hump, joined the two ends, or a few rounds had run. The lowest hops found are given, with each sort of end in turn. Rates are from harmonic transition-state theory with quantum modes and no thermal expansion, times Skodje and Truhlar's tunnelling factor for a parabolic barrier. A prefactor is one saddle's rate divided by exp(−barrier/kT), so it includes the zero-point energy, which the barrier leaves out. Every method's rate has r²SCAN's prefactor, in which any other mode within 15 cm⁻¹ of zero counts as 15. The modes are the whole cell's, at the lower cutoff. Structures and charges are r²SCAN's. A way that was still unjoined after a few rounds of NEBs was dropped, unless those put it under every joined hop, in which case more were run. In, Ga and Zn count as bonded to O, F or N within 2.65, 2.35 and 2.5 Å, and to Cl within 0.35 more. Two anions are bonded within 2.1 Å, or 2.3 with Cl. A metal's count of O leaves out an added O₂. Its bond to O is broken or made if it passes that length by 0.15 Å on both sides.", "film's_making": "The film is modelled by 8 cubic, periodic and stoichiometric cells of 162 atoms, with no surface and no hydrogen of their own. A learned potential cooled each from a melt, at 10 K/ps from 1,900 to 700 K, at no pressure. r²SCAN relaxed the cells to zero pressure, though a cube keeps a shear stress of about 1 GPa, and aged them: it put a vacancy (neutral, and +2) or a proton at each O, or a hydride beside each metal atom, relaxed, undid that and relaxed again, and kept any form that was over 0.04 eV lower with no O–O or metal–metal bond. A wider search can still find lower ones. A sputtered or ALD film isn't made so, and its structure may differ.", "known_errors": "At 14 sites of seven such defects in two compositions, r²SCAN's search was repeated with about twice the starts and paths. Two, of F and Cl in an O's place, found lower starts and hadn't ended. Of the others' 14 lowest barriers, eight stayed within 0.05 eV, and six fell, by 3 to 23%, so a lower hop is often missed. Converged again in cells four times as large, in r²SCAN at the lower cutoff, 13 barriers moved by 0.06 eV (root mean square; 4% of their mean), and one of them by about 20%. Another, which moves 26 atoms, didn't converge there. At the same structures, 94 r²SCAN barriers, none of them O₂'s, differed in VASP by 0.05 eV (root mean square; 4% of their mean), and the oxide ion's by 9%. Against the RPA at the same structures, 131 barriers of F, Cl, N₂ and the oxide ion differed by 8% in r²SCAN, 4% in HSE06, 5% in DD-PBE0 and 14% in HISS (root mean squares, over their mean of 1.3 eV). But 31 of a peroxide were on average 5% under the RPA's in r²SCAN, and 28% over it in HSE06, 33% in DD-PBE0 and 55% in HISS. These defects' prefactors weren't tested, and nor was the harmonic approximation.", "lab_check": "We know of no measured barrier or rate that is surely this defect's, so these values are unchecked.", "cell": {"atoms": "Ga36 Zn36 O90", "side_Å": 12.61, "film's_density_g/cm³": 5.17}, "site": "cell 1, site 110, an O that was chosen at random, apart from its cell's others", "charges": [{"charge": "−2", "start": {"it_is": "an oxide ion", "its_anions": [{"atom": "O", "its_metals_(and_how_many_O_each_has)": "Zn at 1.96 Å (4 O), Zn at 2.03 Å (4 O), Zn at 2.05 Å (5 O), Ga at 2.17 Å (5 O)", "Bader_charge_e": -1.29}]}, "other_charges'_lowest_forms,_with_electrons_at_the_conduction_edge": {"0": {"away_Å": 5.5, "over_this_start,_with_that_move_but_no_barrier_eV": {"r²SCAN": 2.31, "HSE06": 2.71, "DD-PBE0": 3.69, "HISS": 3.35, "HSE06, relaxed": 2.73}}, "−1": {"away_Å": 0.3, "over_this_start,_with_that_move_but_no_barrier_eV": {"r²SCAN": 1.23, "HSE06": 1.61, "DD-PBE0": 2.1, "HISS": 1.94, "HSE06, relaxed": 1.62}}}, "search": "22 relaxations at neighbouring places, 19 NEBs and 20 saddles, some of which may be the same, with some steps of its lowest way taken from another search in this cell, whose relaxations and NEBs aren't in these counts", "hops": [{"hop": "the spare oxide ion moves on", "the_spare's_place_moves,_whichever_O_takes_it,_by_Å": 1.82, "saddles_on_the_way": 3, "film's_change": {"furthest_move": "O by 1.82 Å", "move_over_0.5_Å": "6 O, 1 Ga and 3 Zn", "bonds_broken": "2 Ga–O and 4 Zn–O", "bonds_made": "2 Ga–O and 3 Zn–O"}, "saddle": {"its_unstable_mode_moves_most": "Ga", "moving_O's_metals": "Zn at 1.93 Å (4 O), Ga at 1.94 Å (5 O), Ga at 1.97 Å (5 O)", "atoms_within_3.5_Å_of_the_moving_O_xyz": "O 0.00 0.00 0.00; Zn -1.65 0.23 0.97; Ga -0.31 -1.49 -1.20; Ga 1.95 -0.17 0.24; O 1.72 -1.28 -1.29; O -2.07 -1.62 -0.66; Ga -1.18 2.06 -1.46; O 2.14 1.38 1.36; O -2.53 1.26 -0.58; O -0.18 2.92 -0.21; O 2.03 -1.57 1.48; Zn 1.40 -0.07 -2.82; O -0.41 -0.92 -2.99; Zn 1.78 2.68 -0.15; O 2.09 1.65 -2.01; O -1.36 1.71 2.53; Zn 1.03 -3.19 0.72", "imaginary_wavenumber_cm⁻¹": 118}, "end": {"it_is": "an oxide ion", "its_anions": [{"atom": "O", "its_metals_(and_how_many_O_each_has)": "Ga at 1.91 Å (4 O), Ga at 2.03 Å (5 O), Zn at 2.03 Å (5 O), Ga at 2.19 Å (5 O)", "Bader_charge_e": -1.32}]}, "end_over_the_start_eV": {"r²SCAN": -0.29, "HSE06": -0.34, "DD-PBE0": -0.39, "HISS": -0.48, "HSE06, relaxed": -0.35}, "barrier_eV": {"r²SCAN": 0.4, "HSE06": 0.4, "DD-PBE0": 0.38, "HISS": 0.31, "HSE06, relaxed": 0.4}, "barrier's_range_across_methods": {"eV": 0.09, "percent_of_their_mean": 24}, "zero-point_change_eV": 0.03, "other_saddles_that_slow_it": [{"over_r²SCAN's_highest_eV": {"r²SCAN": -0.06, "HSE06": -0.06, "DD-PBE0": -0.05, "HISS": -0.03}, "imaginary_wavenumber_cm⁻¹": 116, "zero-point_change_eV": 0.02, "prefactor_THz": {"100 °C": 1.4, "250 °C": 1.7, "400 °C": 1.8}}, {"over_r²SCAN's_highest_eV": {"r²SCAN": -0.11, "HSE06": -0.09, "DD-PBE0": -0.07, "HISS": -0.02}, "imaginary_wavenumber_cm⁻¹": 110, "zero-point_change_eV": 0.0, "prefactor_THz": {"100 °C": 8.0, "250 °C": 8.6, "400 °C": 8.8}}], "rates": {"100 °C": {"prefactor_THz": 5.6, "log10_of_the_rate_per_second": {"r²SCAN": 7.1, "HSE06": 7.2, "DD-PBE0": 7.4, "HISS": 8.1, "HSE06, relaxed": 7.2}, "range_in_decades": 1.0}, "250 °C": {"prefactor_THz": 7.0, "log10_of_the_rate_per_second": {"r²SCAN": 8.6, "HSE06": 8.7, "DD-PBE0": 8.8, "HISS": 9.3, "HSE06, relaxed": 8.7}, "range_in_decades": 0.7}, "400 °C": {"prefactor_THz": 7.7, "log10_of_the_rate_per_second": {"r²SCAN": 9.4, "HSE06": 9.5, "DD-PBE0": 9.6, "HISS": 9.9, "HSE06, relaxed": 9.5}, "range_in_decades": 0.5}}, "notes": ["Its rates count the other saddles given too, while the barrier and the prefactor beside them are those of r²SCAN's highest alone. A height over it is from single points at both saddles, as the search left them, with spin tested only at a narrow gap. Relaxed HSE06 takes HSE06's."]}, {"hop": "the spare oxide ion moves on", "the_spare's_place_moves,_whichever_O_takes_it,_by_Å": 1.62, "saddles_on_the_way": 1, "film's_change": {"furthest_move": "O by 1.62 Å", "move_over_0.5_Å": "6 O, 3 Zn and 1 Ga", "bonds_broken": "1 Ga–O and 5 Zn–O", "bonds_made": "2 Ga–O and 3 Zn–O"}, "saddle": {"its_unstable_mode_moves_most": "O", "moving_O's_metals": "Zn at 1.94 Å (5 O), Zn at 1.97 Å (4 O), Zn at 2.41 Å (6 O), Zn at 2.42 Å (5 O)", "atoms_within_3.5_Å_of_the_moving_O_xyz": "O 0.00 0.00 0.00; Zn 1.05 -1.23 1.07; Zn -1.73 0.24 -0.89; Zn 1.30 1.74 1.04; Zn -1.10 0.65 2.06; Ga 1.92 -0.28 -1.69; O 2.02 1.39 -0.90; O -1.91 1.86 0.41; O -0.84 -1.26 2.30; O 1.97 -1.92 -0.82; O -2.88 -1.01 0.06; O 0.58 -0.60 -2.94; O 2.45 -0.08 1.89; Zn -1.86 -2.35 1.00; O 0.45 1.58 2.91; Zn 0.51 -3.00 -1.41; Ga -1.09 3.24 -0.56", "imaginary_wavenumber_cm⁻¹": 124}, "end": {"it_is": "an oxide ion", "its_anions": [{"atom": "O", "its_metals_(and_how_many_O_each_has)": "Zn at 1.93 Å (3 O), Zn at 1.96 Å (4 O), Zn at 2.04 Å (5 O), Zn at 2.07 Å (4 O)", "Bader_charge_e": -1.28}]}, "end_over_the_start_eV": {"r²SCAN": 0.24, "HSE06": 0.23, "DD-PBE0": 0.23, "HISS": 0.25, "HSE06, relaxed": 0.22}, "barrier_eV": {"r²SCAN": 0.71, "HSE06": 0.75, "DD-PBE0": 0.76, "HISS": 0.81, "HSE06, relaxed": 0.75}, "barrier's_range_across_methods": {"eV": 0.1, "percent_of_their_mean": 13}, "zero-point_change_eV": -0.03, "rates": {"100 °C": {"prefactor_THz": 47.0, "log10_of_the_rate_per_second": {"r²SCAN": 4.1, "HSE06": 3.6, "DD-PBE0": 3.4, "HISS": 2.8, "HSE06, relaxed": 3.6}, "range_in_decades": 1.3}, "250 °C": {"prefactor_THz": 44.0, "log10_of_the_rate_per_second": {"r²SCAN": 6.8, "HSE06": 6.4, "DD-PBE0": 6.3, "HISS": 5.9, "HSE06, relaxed": 6.4}, "range_in_decades": 0.9}, "400 °C": {"prefactor_THz": 43.0, "log10_of_the_rate_per_second": {"r²SCAN": 8.3, "HSE06": 8.0, "DD-PBE0": 7.9, "HISS": 7.6, "HSE06, relaxed": 8.0}, "range_in_decades": 0.7}}}], "barriers_of_the_other_hops_that_were_found,_in_r²SCAN_at_the_lower_cutoff_eV": [0.96, 1.22], "notes": ["r²SCAN's search also met a minimum 0.30 eV under the start, with the defect 1.8 Å away and 10 of the atoms moved by over 0.5 Å."]}, {"charge": "0", "start": {"it_is": "a peroxide ion", "bonds": ["O–O at 1.490 Å"], "its_anions": [{"atom": "O", "its_metals_(and_how_many_O_each_has)": "Zn at 1.99 Å (5 O), Ga at 2.01 Å (5 O)", "Bader_charge_e": -0.75}, {"atom": "O", "its_metals_(and_how_many_O_each_has)": "Ga at 1.89 Å (4 O)", "Bader_charge_e": -0.7}]}, "other_charges'_lowest_forms,_with_electrons_at_the_conduction_edge": {"−1": {"away_Å": 5.5, "over_this_start,_with_that_move_but_no_barrier_eV": {"r²SCAN": -1.09, "HSE06": -1.1, "DD-PBE0": -1.59, "HISS": -1.41, "HSE06, relaxed": -1.11}}, "−2": {"away_Å": 5.5, "over_this_start,_with_that_move_but_no_barrier_eV": {"r²SCAN": -2.31, "HSE06": -2.71, "DD-PBE0": -3.69, "HISS": -3.35, "HSE06, relaxed": -2.73}}}, "search": "36 relaxations at neighbouring places, 21 NEBs and 24 saddles, some of which may be the same", "hops": [{"hop": "the O–O bond passes to another pair of O", "saddles_on_the_way": 1, "film's_change": {"furthest_move": "O by 1.40 Å", "move_over_0.5_Å": "1 O and 1 Zn", "bonds_broken": "1 Zn–O", "bonds_made": "1 Ga–O"}, "saddle": {"its_unstable_mode_moves_most": "O", "bonds": ["O–O at 1.905 Å", "O–O at 1.962 Å"], "its_anions": [{"atom": "O", "its_metals_(and_how_many_O_each_has)": "Ga at 1.85 Å (5 O), Zn at 1.99 Å (4 O), Zn at 2.10 Å (5 O)", "Bader_charge_e": -1.01}, {"atom": "O", "its_metals_(and_how_many_O_each_has)": "Zn at 1.98 Å (5 O), Ga at 2.02 Å (5 O), Ga at 2.05 Å (5 O)", "Bader_charge_e": -1.09}, {"atom": "O", "its_metals_(and_how_many_O_each_has)": "Ga at 2.02 Å (5 O), Zn at 2.05 Å (5 O), Ga at 2.33 Å (5 O)", "Bader_charge_e": -0.72}], "moving_O's_metals": "Ga at 2.02 Å (5 O), Zn at 2.05 Å (5 O), Ga at 2.33 Å (5 O)", "atoms_within_3.5_Å_of_the_moving_O_xyz": "O 0.00 0.00 0.00; O -1.41 -1.23 0.36; O 1.29 1.38 -0.54; Ga -0.37 1.91 0.55; Zn -1.48 -0.10 -1.41; Ga 0.11 -2.21 0.73; Ga 1.61 0.15 -2.11; O -1.68 1.50 1.69; O -0.14 0.41 -2.80; O -1.35 2.29 -1.04; O 0.49 -2.73 -1.02; Zn -2.36 -0.24 1.80; O 1.48 -1.83 1.87; O 2.74 -0.91 -1.15; Zn 3.12 1.01 0.12; O 1.11 1.26 2.94; Ga 2.05 -0.34 2.75", "imaginary_wavenumber_cm⁻¹": 235}, "end": {"it_is": "a peroxide ion", "bonds": ["O–O at 1.502 Å"], "its_anions": [{"atom": "O", "its_metals_(and_how_many_O_each_has)": "Ga at 1.86 Å (4 O), Zn at 2.02 Å (4 O)", "Bader_charge_e": -0.74}, {"atom": "O", "its_metals_(and_how_many_O_each_has)": "Zn at 1.94 Å (4 O), Ga at 2.17 Å (5 O)", "Bader_charge_e": -0.71}]}, "end_over_the_start_eV": {"r²SCAN": 0.4, "HSE06": 0.47, "DD-PBE0": 0.48, "HISS": 0.53, "HSE06, relaxed": 0.47}, "barrier_eV": {"r²SCAN": 0.83, "HSE06": 1.28, "DD-PBE0": 1.42, "HISS": 1.68, "HSE06, relaxed": 1.27}, "barrier's_range_across_methods": {"eV": 0.85, "percent_of_their_mean": 65}, "zero-point_change_eV": -0.07, "rates": {"100 °C": {"prefactor_THz": 36.0, "log10_of_the_rate_per_second": {"r²SCAN": 2.3, "HSE06": -3.7, "DD-PBE0": -5.6, "HISS": -9.1, "HSE06, relaxed": -3.6}, "range_in_decades": 11.4}, "250 °C": {"prefactor_THz": 26.0, "log10_of_the_rate_per_second": {"r²SCAN": 5.4, "HSE06": 1.1, "DD-PBE0": -0.2, "HISS": -2.8, "HSE06, relaxed": 1.1}, "range_in_decades": 8.2}, "400 °C": {"prefactor_THz": 22.0, "log10_of_the_rate_per_second": {"r²SCAN": 7.1, "HSE06": 3.8, "DD-PBE0": 2.7, "HISS": 0.8, "HSE06, relaxed": 3.8}, "range_in_decades": 6.3}}}], "barriers_of_the_other_hops_that_were_found,_in_r²SCAN_at_the_lower_cutoff_eV": [1.32, 1.45, 1.53, 1.69, 1.87], "notes": ["In r²SCAN, HSE06, DD-PBE0, HISS and relaxed HSE06, another charge's lowest form lies under the top of every hop that was found, so it may sooner change its charge in a film that has free electrons. Doing so in place may take more."]}], "note_on_the_runs": "A run of rough relaxations has up to four, with the time of all and the steps of the longest.", "run_times": ["rough r²SCAN relaxations of a search, in our DFT code, 15 runs (163 atoms): 215 to 961 s each on 4 vCPUs (AMD EPYC, AMD EPYC 9755, Intel Xeon).", "rough r²SCAN bands, with their saddles and descents, in our DFT code, 40 runs (163 atoms): 186 to 2,830 s each on 4 vCPUs (AMD EPYC, AMD EPYC 9755, Intel Xeon).", "r²SCAN saddle search and single point, in our DFT code, 3 runs (163 atoms): 332 to 439 s each on 8 vCPUs (AMD EPYC 9755, Intel Xeon).", "single points in HSE06, DD-PBE0, HISS, with the search for lower states, in our DFT code, 6 runs (163 atoms): 35 to 57 s each on one H100.", "HSE06 saddle search and single point, in our DFT code, 3 runs (163 atoms): 24 to 29 s each on one H100.", "r²SCAN relaxation and single point, in our DFT code, 3 runs (163 atoms): 128 to 275 s each on 8 vCPUs (AMD EPYC, AMD EPYC 9755, Intel Xeon 6975P-C).", "HSE06 relaxation and single point, in our DFT code, 3 runs (163 atoms): 19 to 20 s each on one H100.", "the whole cell's rough r²SCAN force constants, by finite differences, in our DFT code, 7 runs (163 atoms): 139 to 190 s each on one H100.", "single points in r²SCAN, HSE06, DD-PBE0, HISS, with the search for lower states, in our DFT code, 3 runs (163 atoms): 38 to 61 s each on one H100."]}